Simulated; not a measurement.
{"material": "P4₂/mnm MgF₂(110) on Fm-3m K₂S(110)", "family": "junctions of semiconductors and insulators", "design": {"substrate": "K2S", "film": "MgF2", "fit": 1}, "method": "One abrupt interface between two stoichiometric slabs in vacuum, at 0 K, with the film strained to the substrate. Indices are on the axes of each space group's standard setting. Each crystal was relaxed beforehand in r²SCAN+rVV10 in VASP. The learned potential PET-MAD ranked its faces and endings, and with D3 chose the arrangement, and but for magnetic metals and some other magnets set the film's thinning and inner displacements and each slab's far face, which DFT holds as they are. r²SCAN+rVV10 in our DFT code (PAW, 480 eV, dipole correction) relaxed up to 6 Å on each side of the interface, and the same atoms of each slab alone, for up to three pairs of endings. The values are those of the pair with the highest work of separation less the cost of its two cuts, which is the potential's less what the bare slabs gain in DFT. Band edges are those of the unstrained bulk crystals in HSE06, plus any spin–orbit shift from r²SCAN in VASP, lined up by the atoms' potentials in each slab's middle, and followed to the interface along any field there.", "check_against_measurements": {"summary": "The valence offsets were compared with published measurements on 103 pairs, whatever face was measured, and the conduction offsets on 40, many of them derived from measured gaps. They were 0.91 and 0.93 eV off (root mean square). Half of the valence offsets were within 0.38 eV, but 19 missed by over 1 eV, and the worst by 3.9 eV. Sorted afterwards, those with a face that is said to be made neutral by a partly filled plane, or with a warning of a field, did no better than predicting no change, and those with a gap of over 6 eV were about 1.2 eV off. The work and the dipole are unchecked. About a fifth of the library was added after this comparison: most of its magnets, ordered alloys and semimetals, every crystal of over 24 atoms, and those with Pr, Nd or a noble gas.", "properties": {"valence offset": {"bar": "missed, with a mean error in a change of 0.92 eV, against a bar of 0.35 and 1.76 for predicting no change", "least_change_taken_as_resolved": "0.95 eV"}, "conduction offset": {"bar": "missed, with a mean error in a change of 0.70 eV, against a bar of 0.35 and 1.42 for predicting no change", "least_change_taken_as_resolved": "0.95 eV"}}}, "known_limit": "Our DFT code often warns that a k-mesh, which is shifted off Γ, lacks the crystal's symmetry. For 107 bulk crystals with that warning, the HSE06 gaps were within 0.1 eV of VASP's. Its effect on the slabs is untested.", "warnings": ["Nothing tests how far the two crystals would react in time, or whether this interface could be grown. Other faces, endings or oxygen contents can give very different values."], "caution": "Some of these results are doubtful; see the notes after them.", "substrate": {"formula": "K2S", "space_group": "Fm-3m", "lattice_lengths_A": [7.365, 7.365, 7.365], "face": "(110)", "cells_in_the_ending": 1, "outer_planes_before_relaxing": "K₂S, K₂S at 2.6 Å", "on_the_relaxed_bare_face": "each element's outermost atom lies at a depth of 0.0 Å for K and 0.2 Å for S", "hse06_gap_eV": 3.36, "r2scan_rvv10_gap_without_spin_orbit_coupling_eV": 2.68, "spin_orbit_coupling_included": false, "bare_ionisation_energy_eV": 4.56, "bare_electron_affinity_eV": 1.2}, "film": {"formula": "MgF2", "space_group": "P4_2/mnm", "lattice_lengths_A": [4.586, 4.586, 3.027], "face": "(110)", "cells_in_the_ending": 1, "outer_planes_before_relaxing": "F, Mg₂F₂ at 1.3 Å, F at 2.6 Å", "on_the_relaxed_bare_face": "each element's outermost atom lies at a depth of 0.0 Å for F and 1.1 Å for Mg", "note": "The lattice lengths are the unstrained crystal's, and the bare levels the strained film's.", "hse06_gap_eV": 9.63, "r2scan_rvv10_gap_without_spin_orbit_coupling_eV": 8.14, "spin_orbit_coupling_included": false, "bare_ionisation_energy_eV": 11.47, "bare_electron_affinity_eV": 1.84}, "fit": "6 cells of MgF₂(110) on 3 of K₂S(110), with [001] along [1-1-2], in 115.1 Å² and 279 atoms; the film is strained by −0.7% and −1.7% in the plane and +0.4% along its normal", "values": {"valence_offset_eV": -5.06, "conduction_offset_eV": 1.21, "work_of_separation_J_per_m2": 0.52, "shortest_distance_across_A": 2.46, "interface_dipole_eV": 1.85, "alignment": "straddling (type I), with the lower conduction edge in K₂S and the higher valence edge in K₂S"}, "standard_errors": {}, "definitions": {"valence_offset_eV": "The film's valence edge less the substrate's.", "conduction_offset_eV": "The film's conduction edge less the substrate's.", "work_of_separation_J_per_m2": "The energy to part the interface into two relaxed slabs, with the film still strained.", "shortest_distance_across_A": "The shortest distance between an atom of the substrate and one of the film.", "interface_dipole_eV": "How far joining raises the film's levels against the substrate's, from where a common vacuum level puts them."}, "search": ["the learned potential PET-MAD, with D3's dispersion, relaxed 32 placings, and has a work of separation of 0.62 J/m² for this one", "K₂S ends, before relaxing and in one cell of its face, in K₂S, K₂S at 2.6 Å", "MgF₂ ends, before relaxing and in one cell of its face, in F, Mg₂F₂ at 1.3 Å, F at 2.6 Å"], "other_endings": [], "bonding": "shortest distance across 2.46 Å (F–K, the film's atom first); contacts within 1.17 times their covalent radii and 0.7 Å of both atoms' shortest: F–K 13.0 per nm² at 2.46–2.98 Å, Mg–S 2.6 per nm² at 2.48–2.75 Å, Mg–K 2.6 per nm² at 3.30–3.35 Å", "structure": {"cell_A": [[5.208, 7.365, 0.0], [-10.416, 7.365, 0.0], [0.0, 0.0, 50.4]], "symbols": "K K S K K S K K S K K S K K S K K S K K S K K S K K S K K S K K S K K S K K S K K S K K S K K S K K S K K S K K S K K S K K S F Mg Mg F F F F Mg Mg F F F F Mg Mg F F F F Mg Mg F F F F Mg Mg F F F F Mg Mg F F F F Mg Mg F F F F Mg Mg F F F F Mg Mg F F F F Mg Mg F F F F Mg Mg F F F F Mg Mg F F F F Mg Mg F F F F Mg Mg F F F F Mg Mg F F F F Mg Mg F F F F Mg Mg F F F F Mg Mg F F F F Mg Mg F F F F Mg Mg F F F F Mg Mg F F F F Mg Mg F F F F Mg Mg F F F F Mg Mg F F F F Mg Mg F F F F Mg Mg F F F F Mg Mg F F F F Mg Mg F F F F Mg Mg F F F F Mg Mg F F F F Mg Mg F F F F Mg Mg F F F F Mg Mg F F F F Mg Mg F F F F Mg Mg F F F F Mg Mg F F F", "substrate_atoms": 63, "positions_from_the_learned_potential_A": [[-2.61, 9.08, 7.0], [-7.81, 5.66, 7.0], [-5.21, 7.36, 7.17], [-5.21, 12.87, 9.63], [-5.21, 9.23, 9.63], [-2.61, 11.05, 9.51], [-2.6, 9.21, 12.18], [-2.6, 12.89, 12.18], [-5.21, 7.37, 12.18], [-5.21, 12.89, 14.78], [-5.21, 9.21, 14.78], [-2.6, 11.05, 14.78], [-2.6, 9.21, 17.39], [-2.6, 12.89, 17.39], [-5.21, 7.37, 17.39], [-5.01, 12.76, 20.0], [-5.32, 9.42, 19.7], [-2.48, 11.0, 19.83], [-3.63, 9.93, 22.67], [-6.86, 5.1, 22.61], [-5.61, 7.73, 22.0], [-7.81, 9.08, 7.0], [2.6, 5.66, 7.0], [5.2, 7.36, 7.17], [-0.0, 5.51, 9.63], [-0.0, 1.86, 9.63], [2.6, 3.68, 9.51], [-7.81, 9.21, 12.18], [2.6, 5.52, 12.18], [0.0, 0.0, 12.18], [0.0, 5.52, 14.78], [0.0, 1.84, 14.78], [2.6, 3.68, 14.78], [-7.81, 9.21, 17.39], [2.6, 5.52, 17.39], [0.0, 0.0, 17.39], [-0.07, 5.62, 20.28], [-0.04, 1.98, 19.78], [2.42, 3.76, 19.9], [-8.31, 8.81, 22.64], [2.8, 5.39, 22.53], [-4.56, 13.11, 22.95], [2.6, 9.08, 7.0], [-2.61, 5.66, 7.0], [-0.0, 7.36, 7.17], [-5.21, 5.51, 9.63], [-0.0, 9.23, 9.63], [-2.61, 3.68, 9.51], [2.6, 9.21, 12.18], [-2.6, 5.52, 12.18], [0.0, 7.37, 12.18], [-5.21, 5.52, 14.78], [-0.0, 9.21, 14.78], [-2.6, 3.68, 14.78], [-2.6, 1.84, 17.39], [-2.6, 5.52, 17.39], [0.0, 7.37, 17.39], [-5.2, 5.58, 19.84], [-0.05, 9.22, 20.37], [-2.59, 3.65, 20.23], [2.95, 8.95, 22.82], [-3.01, 6.22, 22.7], [0.09, 7.45, 23.23], [-0.87, 6.24, 43.4], [1.73, 4.39, 41.97], [0.0, 7.46, 42.24], [1.61, 6.32, 42.2], [-6.82, 12.28, 42.18], [-0.86, 6.23, 40.83], [1.73, 4.39, 40.07], [-0.87, 6.23, 38.85], [2.6, 5.62, 38.76], [-6.24, 11.87, 38.81], [1.03, 6.73, 38.81], [1.74, 4.39, 37.51], [-0.87, 6.23, 36.83], [1.74, 4.39, 35.54], [-0.0, 7.46, 35.54], [1.58, 6.35, 35.54], [-6.78, 12.25, 35.54], [-0.87, 6.23, 34.25], [1.74, 4.39, 33.57], [-0.87, 6.23, 32.28], [2.6, 5.62, 32.28], [-6.24, 11.87, 32.28], [1.03, 6.73, 32.28], [1.74, 4.39, 30.99], [-0.87, 6.23, 30.31], [1.73, 4.38, 29.03], [-0.0, 7.45, 28.94], [1.57, 6.33, 28.98], [-6.78, 12.25, 28.99], [-0.92, 6.16, 27.68], [1.74, 4.27, 27.04], [-0.81, 6.29, 25.63], [2.58, 5.6, 25.82], [-6.26, 11.83, 25.67], [1.04, 6.69, 26.04], [1.75, 4.37, 24.49], [-6.08, 9.92, 43.4], [-3.47, 8.07, 41.97], [-5.21, 11.14, 42.24], [-3.59, 10.0, 42.2], [-1.62, 8.6, 42.18], [-6.07, 9.91, 40.83], [-3.48, 8.07, 40.07], [-6.08, 9.91, 38.85], [-2.61, 9.3, 38.76], [-1.04, 8.19, 38.81], [-4.18, 10.41, 38.81], [-3.47, 8.07, 37.51], [-6.08, 9.91, 36.83], [-3.47, 8.07, 35.54], [-5.21, 11.14, 35.54], [-3.63, 10.03, 35.54], [-1.58, 8.57, 35.54], [-6.08, 9.91, 34.25], [-3.47, 8.07, 33.57], [-6.08, 9.91, 32.28], [-2.6, 9.3, 32.28], [-1.03, 8.19, 32.28], [-4.18, 10.41, 32.28], [-3.47, 8.07, 30.99], [-6.08, 9.91, 30.31], [-3.47, 8.07, 29.03], [-5.19, 11.16, 29.01], [-3.64, 10.03, 29.01], [-1.57, 8.57, 28.97], [-6.09, 9.89, 27.76], [-3.58, 8.12, 27.04], [-6.06, 9.92, 25.88], [-2.6, 9.33, 25.77], [-1.06, 8.2, 25.99], [-4.24, 10.44, 25.44], [-3.35, 8.05, 24.5], [0.86, 8.69, 43.4], [3.47, 6.85, 41.97], [-3.47, 2.55, 42.24], [-1.86, 1.41, 42.2], [-10.3, 7.37, 42.18], [0.87, 8.68, 40.83], [3.47, 6.85, 40.07], [0.87, 8.68, 38.85], [-0.87, 0.71, 38.76], [-9.72, 6.96, 38.81], [-2.44, 1.82, 38.81], [3.47, 6.84, 37.51], [0.87, 8.68, 36.83], [3.47, 6.84, 35.54], [-3.47, 2.55, 35.54], [-1.9, 1.43, 35.54], [-10.26, 7.34, 35.54], [0.87, 8.68, 34.25], [3.47, 6.84, 33.57], [0.87, 8.68, 32.28], [-0.87, 0.71, 32.28], [-9.71, 6.96, 32.28], [-2.44, 1.82, 32.28], [3.47, 6.84, 30.99], [0.87, 8.68, 30.31], [3.47, 6.84, 29.03], [-3.48, 2.53, 29.07], [-1.89, 1.44, 29.01], [-10.24, 7.35, 28.99], [0.93, 8.74, 27.68], [3.52, 6.85, 27.06], [0.81, 8.6, 25.63], [-0.87, 0.7, 25.72], [-9.65, 7.04, 25.85], [-2.46, 1.9, 25.5], [3.31, 6.91, 24.55], [-4.34, 12.37, 43.4], [-1.74, 10.53, 41.97], [-8.68, 6.23, 42.24], [-7.07, 5.09, 42.2], [-5.09, 3.69, 42.18], [-4.34, 12.36, 40.83], [-1.74, 10.53, 40.07], [-4.34, 12.37, 38.85], [-6.08, 4.39, 38.76], [-4.51, 3.28, 38.81], [-7.65, 5.5, 38.81], [-1.74, 10.53, 37.51], [-4.34, 12.37, 36.83], [-1.74, 10.53, 35.54], [-8.68, 6.23, 35.54], [-7.1, 5.12, 35.54], [-5.05, 3.66, 35.54], [-4.34, 12.37, 34.25], [-1.74, 10.53, 33.57], [-4.34, 12.37, 32.28], [-6.08, 4.39, 32.28], [-4.5, 3.28, 32.28], [-7.65, 5.5, 32.28], [-1.74, 10.53, 30.99], [-4.34, 12.37, 30.31], [-1.74, 10.53, 29.03], [-8.7, 6.21, 29.01], [-7.1, 5.13, 29.02], [-5.05, 3.66, 29.0], [-4.33, 12.35, 27.64], [-1.78, 10.6, 27.04], [-4.4, 12.49, 25.36], [-6.05, 4.37, 25.73], [-4.46, 3.23, 25.62], [-7.63, 5.55, 25.55], [-1.74, 10.53, 24.47], [-2.61, 3.78, 43.4], [-0.0, 1.94, 41.97], [-1.74, 5.01, 42.24], [-0.12, 3.86, 42.2], [-8.56, 9.83, 42.18], [-2.6, 3.77, 40.83], [-0.01, 1.94, 40.07], [-2.61, 3.77, 38.85], [0.87, 3.16, 38.76], [-7.98, 9.42, 38.81], [-0.71, 4.27, 38.81], [-0.0, 1.93, 37.51], [-2.6, 3.77, 36.83], [-0.0, 1.93, 35.54], [-1.74, 5.0, 35.54], [-0.16, 3.89, 35.54], [-8.52, 9.8, 35.54], [-2.6, 3.77, 34.25], [-0.0, 1.93, 33.57], [-2.6, 3.77, 32.28], [0.87, 3.16, 32.28], [-7.97, 9.41, 32.28], [-0.71, 4.27, 32.28], [-0.0, 1.93, 30.99], [-2.6, 3.77, 30.31], [-0.0, 1.94, 29.02], [-1.73, 5.02, 29.07], [-0.16, 3.88, 29.01], [-8.52, 9.78, 29.01], [-2.6, 3.77, 27.79], [-0.05, 1.99, 26.99], [-2.62, 3.8, 25.95], [0.83, 3.15, 25.65], [-7.93, 9.35, 25.48], [-0.77, 4.28, 25.52], [-0.02, 1.9, 24.36], [-7.82, 7.46, 43.4], [-5.21, 5.62, 41.97], [-6.94, 8.69, 42.24], [-5.33, 7.54, 42.2], [-3.35, 6.14, 42.18], [-7.81, 7.45, 40.83], [-5.21, 5.62, 40.07], [-7.81, 7.46, 38.85], [-4.34, 6.84, 38.76], [-2.77, 5.73, 38.81], [-5.91, 7.95, 38.81], [-5.21, 5.62, 37.51], [-7.81, 7.46, 36.83], [-5.21, 5.62, 35.54], [-6.94, 8.68, 35.54], [-5.37, 7.57, 35.54], [-3.31, 6.11, 35.54], [-7.81, 7.46, 34.25], [-5.21, 5.62, 33.57], [-7.81, 7.46, 32.28], [-4.34, 6.84, 32.28], [-2.76, 5.73, 32.28], [-5.92, 7.95, 32.28], [-5.21, 5.62, 30.99], [-7.81, 7.46, 30.31], [-5.21, 5.62, 29.03], [-6.94, 8.68, 29.11], [-5.37, 7.57, 29.03], [-3.31, 6.12, 29.0], [-7.76, 7.47, 27.78], [-5.19, 5.62, 27.02], [-7.78, 7.43, 25.91], [-4.34, 6.86, 25.68], [-2.72, 5.7, 25.54], [-5.94, 7.98, 25.65], [-5.08, 5.51, 24.47]], "relaxed_positions_A": [[-2.61, 9.08, 7.0], [-7.81, 5.66, 7.0], [-5.21, 7.36, 7.17], [-5.21, 12.87, 9.63], [-5.21, 9.23, 9.63], [-2.61, 11.05, 9.51], [-2.6, 9.21, 12.18], [-2.6, 12.89, 12.18], [-5.21, 7.37, 12.18], [-5.21, 12.89, 14.78], [-5.21, 9.21, 14.78], [-2.6, 11.05, 14.78], [-2.6, 9.21, 17.39], [-2.6, 12.89, 17.39], [-5.21, 7.37, 17.39], [-4.98, 12.81, 20.05], [-5.32, 9.45, 19.68], [-2.49, 10.99, 19.86], [-3.66, 9.96, 22.69], [-6.87, 5.12, 22.63], [-5.65, 7.77, 22.03], [-7.81, 9.08, 7.0], [2.6, 5.66, 7.0], [5.2, 7.36, 7.17], [-0.0, 5.51, 9.63], [-0.0, 1.86, 9.63], [2.6, 3.68, 9.51], [-7.81, 9.21, 12.18], [2.6, 5.52, 12.18], [0.0, 0.0, 12.18], [0.0, 5.52, 14.78], [0.0, 1.84, 14.78], [2.6, 3.68, 14.78], [-7.81, 9.21, 17.39], [2.6, 5.52, 17.39], [0.0, 0.0, 17.39], [-0.08, 5.65, 20.28], [-0.03, 2.04, 19.71], [2.44, 3.78, 19.93], [-8.36, 8.88, 22.58], [2.8, 5.42, 22.52], [-4.55, 13.12, 23.04], [2.6, 9.08, 7.0], [-2.61, 5.66, 7.0], [-0.0, 7.36, 7.17], [-5.21, 5.51, 9.63], [-0.0, 9.23, 9.63], [-2.61, 3.68, 9.51], [2.6, 9.21, 12.18], [-2.6, 5.52, 12.18], [0.0, 7.37, 12.18], [-5.21, 5.52, 14.78], [0.0, 9.21, 14.78], [-2.6, 3.68, 14.78], [-2.6, 1.84, 17.39], [-2.6, 5.52, 17.39], [0.0, 7.37, 17.39], [-5.22, 5.6, 19.85], [-0.05, 9.21, 20.35], [-2.6, 3.67, 20.26], [2.94, 8.97, 22.81], [-3.02, 6.26, 22.68], [0.09, 7.44, 23.24], [-0.86, 6.24, 43.41], [1.74, 4.39, 41.98], [0.01, 7.46, 42.26], [1.62, 6.32, 42.21], [-6.82, 12.28, 42.19], [-0.86, 6.23, 40.84], [1.74, 4.39, 40.08], [-0.86, 6.23, 38.86], [2.61, 5.62, 38.77], [-6.24, 11.87, 38.82], [1.04, 6.73, 38.82], [1.74, 4.39, 37.52], [-0.86, 6.23, 36.84], [1.74, 4.39, 35.55], [0.01, 7.46, 35.55], [1.58, 6.35, 35.55], [-6.78, 12.25, 35.55], [-0.86, 6.23, 34.26], [1.74, 4.39, 33.58], [-0.86, 6.23, 32.29], [2.61, 5.62, 32.29], [-6.23, 11.87, 32.29], [1.04, 6.73, 32.29], [1.74, 4.39, 31.0], [-0.86, 6.23, 30.32], [1.74, 4.38, 29.03], [0.01, 7.45, 28.92], [1.58, 6.33, 29.0], [-6.78, 12.25, 29.02], [-0.93, 6.16, 27.69], [1.75, 4.27, 27.05], [-0.8, 6.3, 25.59], [2.58, 5.61, 25.81], [-6.26, 11.83, 25.72], [1.04, 6.69, 26.08], [1.77, 4.37, 24.5], [-6.07, 9.92, 43.41], [-3.47, 8.07, 41.98], [-5.2, 11.15, 42.26], [-3.59, 10.0, 42.21], [-1.61, 8.6, 42.19], [-6.06, 9.91, 40.84], [-3.47, 8.08, 40.08], [-6.07, 9.91, 38.86], [-2.6, 9.3, 38.77], [-1.03, 8.19, 38.82], [-4.17, 10.41, 38.82], [-3.46, 8.07, 37.52], [-6.07, 9.91, 36.84], [-3.46, 8.07, 35.55], [-5.2, 11.14, 35.55], [-3.63, 10.03, 35.55], [-1.57, 8.57, 35.55], [-6.07, 9.91, 34.26], [-3.47, 8.07, 33.58], [-6.07, 9.91, 32.29], [-2.6, 9.3, 32.29], [-1.02, 8.19, 32.29], [-4.17, 10.41, 32.29], [-3.46, 8.07, 31.0], [-6.07, 9.91, 30.32], [-3.46, 8.07, 29.02], [-5.19, 11.16, 29.01], [-3.63, 10.03, 29.04], [-1.56, 8.57, 29.0], [-6.08, 9.9, 27.76], [-3.56, 8.11, 27.05], [-6.06, 9.92, 25.87], [-2.58, 9.32, 25.77], [-1.04, 8.21, 26.02], [-4.23, 10.44, 25.5], [-3.35, 8.07, 24.51], [0.87, 8.69, 43.41], [3.48, 6.85, 41.98], [-3.46, 2.55, 42.26], [-1.85, 1.41, 42.21], [-10.29, 7.37, 42.19], [0.88, 8.68, 40.84], [3.47, 6.85, 40.08], [0.87, 8.69, 38.86], [-0.86, 0.71, 38.77], [-9.71, 6.96, 38.82], [-2.43, 1.82, 38.82], [3.48, 6.84, 37.52], [0.87, 8.69, 36.84], [3.48, 6.84, 35.55], [-3.46, 2.55, 35.55], [-1.89, 1.44, 35.55], [-10.25, 7.34, 35.55], [0.88, 8.69, 34.26], [3.48, 6.85, 33.58], [0.88, 8.69, 32.29], [-0.86, 0.71, 32.29], [-9.7, 6.96, 32.29], [-2.44, 1.82, 32.29], [3.48, 6.84, 31.0], [0.87, 8.69, 30.32], [3.48, 6.85, 29.03], [-3.47, 2.54, 29.07], [-1.88, 1.44, 29.04], [-10.24, 7.35, 29.02], [0.94, 8.74, 27.69], [3.51, 6.86, 27.07], [0.83, 8.6, 25.63], [-0.86, 0.7, 25.71], [-9.66, 7.04, 25.92], [-2.45, 1.91, 25.5], [3.29, 6.93, 24.56], [-4.34, 12.38, 43.41], [-1.73, 10.53, 41.98], [-8.67, 6.23, 42.26], [-7.06, 5.09, 42.21], [-5.08, 3.69, 42.19], [-4.33, 12.37, 40.84], [-1.73, 10.53, 40.08], [-4.33, 12.37, 38.86], [-6.07, 4.39, 38.77], [-4.5, 3.28, 38.82], [-7.64, 5.5, 38.82], [-1.73, 10.53, 37.52], [-4.33, 12.37, 36.84], [-1.73, 10.53, 35.55], [-8.67, 6.23, 35.55], [-7.1, 5.12, 35.55], [-5.04, 3.66, 35.55], [-4.33, 12.37, 34.26], [-1.73, 10.53, 33.58], [-4.33, 12.37, 32.29], [-6.07, 4.39, 32.29], [-4.49, 3.28, 32.29], [-7.65, 5.5, 32.29], [-1.73, 10.53, 31.0], [-4.33, 12.37, 30.32], [-1.73, 10.53, 29.03], [-8.69, 6.21, 29.0], [-7.09, 5.13, 29.03], [-5.04, 3.67, 29.02], [-4.31, 12.34, 27.66], [-1.77, 10.6, 27.06], [-4.39, 12.48, 25.43], [-6.04, 4.37, 25.74], [-4.45, 3.23, 25.65], [-7.62, 5.55, 25.62], [-1.74, 10.55, 24.48], [-2.6, 3.78, 43.41], [0.01, 1.94, 41.98], [-1.73, 5.01, 42.26], [-0.11, 3.86, 42.21], [-8.55, 9.83, 42.19], [-2.59, 3.77, 40.84], [0.0, 1.94, 40.08], [-2.6, 3.78, 38.86], [0.87, 3.16, 38.77], [-7.97, 9.42, 38.82], [-0.7, 4.27, 38.82], [0.01, 1.93, 37.52], [-2.6, 3.78, 36.84], [0.01, 1.93, 35.55], [-1.73, 5.0, 35.55], [-0.15, 3.89, 35.55], [-8.51, 9.8, 35.55], [-2.6, 3.78, 34.26], [0.01, 1.93, 33.58], [-2.6, 3.78, 32.29], [0.88, 3.16, 32.29], [-7.97, 9.42, 32.29], [-0.7, 4.27, 32.29], [0.01, 1.93, 31.0], [-2.6, 3.78, 30.32], [0.0, 1.94, 29.02], [-1.72, 5.02, 29.07], [-0.16, 3.88, 29.04], [-8.52, 9.78, 29.03], [-2.59, 3.78, 27.79], [-0.05, 2.0, 27.01], [-2.61, 3.81, 25.93], [0.84, 3.15, 25.65], [-7.93, 9.35, 25.49], [-0.76, 4.29, 25.54], [-0.02, 1.91, 24.38], [-7.81, 7.47, 43.41], [-5.2, 5.62, 41.98], [-6.94, 8.69, 42.26], [-5.32, 7.55, 42.21], [-3.34, 6.15, 42.19], [-7.8, 7.46, 40.84], [-5.21, 5.62, 40.08], [-7.81, 7.46, 38.86], [-4.33, 6.85, 38.77], [-2.76, 5.73, 38.82], [-5.91, 7.96, 38.82], [-5.2, 5.62, 37.52], [-7.81, 7.46, 36.84], [-5.2, 5.62, 35.55], [-6.94, 8.69, 35.55], [-5.36, 7.57, 35.55], [-3.3, 6.12, 35.55], [-7.8, 7.46, 34.26], [-5.2, 5.62, 33.58], [-7.81, 7.46, 32.29], [-4.33, 6.84, 32.29], [-2.76, 5.73, 32.29], [-5.91, 7.96, 32.29], [-5.2, 5.62, 31.0], [-7.81, 7.46, 30.32], [-5.2, 5.62, 29.03], [-6.93, 8.68, 29.1], [-5.36, 7.57, 29.05], [-3.31, 6.12, 29.03], [-7.75, 7.48, 27.78], [-5.16, 5.62, 27.04], [-7.78, 7.43, 25.88], [-4.33, 6.86, 25.67], [-2.71, 5.71, 25.52], [-5.93, 7.98, 25.71], [-5.09, 5.52, 24.48]], "largest_force_eV_per_A": 0.056}, "notes_on_the_results": {"warnings": ["The joined cell has rearranged, moving an atom of S in K₂S by 1.8 Å, and another search could end elsewhere."]}, "run_times": ["structure search with the learned potential PET-MAD and D3 (279 atoms): 1,102 s on 16 vCPUs (AMD EPYC).", "r²SCAN+rVV10 potentials and edges of a bulk crystal in our DFT code, 2 runs (3 to 6 atoms): 3 to 11 s each on 16 vCPUs (AMD EPYC).", "HSE06 band edges of a bulk crystal in our DFT code, 2 runs (3 to 6 atoms): 5 to 8 s each on 16 vCPUs (AMD EPYC, Intel Xeon).", "r²SCAN+rVV10 relaxation of a slab in our DFT code, 3 runs (63 to 279 atoms): 60 to 1,136 s each on 16 vCPUs (AMD EPYC, Intel Xeon).", "r²SCAN+rVV10 single point of a slab in our DFT code, 3 runs (63 to 279 atoms): 40 to 428 s each on 16 vCPUs (AMD EPYC, Intel Xeon)."]}